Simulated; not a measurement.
{"property": "ideal shear strength", "host": "RuO2", "host_structure": "rutile-type", "load": "shear on (1 1 0) along [0 0 1]", "series": ["Ideal strengths of rutile-type RuO2", "The ideal strength of rutile-type crystals in shear on (1 1 0) along [0 0 1]"], "definition": "The crystal's (1 1 0) planes, whose normal is z, are sheared evenly towards [0 0 1], which is x, with its atoms and the other five stresses relaxed. The ideal strength is the first peak of the true stress against the engineering strain, along a path that keeps the cell's periodicity and the symmetry that the load leaves. It is an upper bound for a crystal with no defects, and real ones usually fail far below it.", "method": "r²SCAN, PBEsol and RPBE each relaxed the crystal and followed its own path, in VASP 6.6.1 (a patched build), in a cell of 6 atoms with 1,458 k-points and Methfessel–Paxton smearing of 0.2 eV. All values are from plane waves to 600 eV and the PAW datasets Ru_sv_GW and O_GW_new. Stresses were corrected for the basis's Pulay stress. An optimiser of ours relaxed whatever the load's symmetry leaves free, until what was left should change the stress by about 1% or 0.02 GPa, though a point, even the peak, can be some 6% high where the crystal is about to give way. The highest point was then nudged, within that symmetry, and relaxed again more tightly. A fall of under 2% or 0.12 GPa isn't counted as a peak. The peak is the highest calculated point, so its strain can be off by half a step, and its stress can be about 2% low. The runs had no spin. r²SCAN's path was tested near its highest stress, and further back if it was unstable there. The test took the phonons by finite displacements (Phonopy), at the 4 wavevectors of a supercell of 24 atoms with 160 k-points, and long waves in every direction from the elastic constants under that stress. It misses instabilities at other wavevectors, and any that has healed by that strain. Wavevectors are in the conventional cell's reciprocal vectors. There is no spin–orbit coupling, zero-point motion or temperature.", "known_errors": "On the cases calculated so far, the main method missed its check against published measurements, most of them taken from abstracts or at second hand: a crystal's lowest limit in shear differed from the stress at an indenter's first pop-in by 38% (1.9 GPa) at the median of 22 crystals, and was the higher in 12, and the order was right in 83% of the pairs whose measurements differ by over 30%. In a sample of cases, a finer k-mesh with less smearing moved most peaks by under 1%, but several metals' by up to 7%. Where a curve pauses, the mesh can also decide whether that pause counts as the first peak, and so change the value severalfold. Single points in a second code, our DFT code, on the same structures gave most peak stresses within 2%, and all over 1 GPa within 6%. A metal's first slope is less certain than its peak. ", "doubts": ["Some of these results are doubtful; see the notes after them."], "peak_stress_GPa": {"r2SCAN": 29.8, "PBEsol": 28.9, "RPBE": 23.7}, "agreement": "The methods span 6.1 GPa, or 22% of their mean size.", "strain_at_the_peak_percent": {"r2SCAN": 28.9, "PBEsol": 28.0, "RPBE": 25.2}, "how_the_path_ends": {"r2SCAN": "The stress falls steeply or the crystal gives way between the peak and a strain of 29.3%.", "PBEsol": "The stress falls steeply or the crystal gives way between the peak and a strain of 28.4%.", "RPBE": "The stress falls steeply or the crystal gives way between the peak and a strain of 25.8%."}, "earlier_instability": "In r²SCAN the path becomes unstable at about 24.7% strain and 27.4 GPa, which is 92% of its highest stress, by a soft phonon at q = (0.5, 0.5, 0.5). Beyond that the crystal would leave this path. It may fail there, or turn into a less symmetric form that carries more, which wasn't followed.", "peak_stress_over_modulus_under_this_load_r2SCAN": 0.243, "unstrained_crystal": {"space_group": "P4_2/mnm (136)", "conventional_cell_to_which_the_indices_refer": {"r2SCAN": {"a_ang": 4.479, "c_ang": 3.108}, "PBEsol": {"a_ang": 4.466, "c_ang": 3.093}, "RPBE": {"a_ang": 4.561, "c_ang": 3.134}}, "modulus_under_this_load_from_the_elastic_constants_r2SCAN_GPa": 123, "the_same_from_a_parabola_through_the_path's_first_three_points_r2SCAN_GPa": 123, "structure_r2SCAN": {"cell_ang": [[0.0, 3.167, 3.167], [0.0, -3.167, 3.167], [3.108, 0.0, 0.0]], "atoms_ang": ["Ru 0.000 0.000 0.000", "Ru 1.554 0.000 3.167", "O 0.000 0.000 1.934", "O 0.000 0.000 4.401", "O 1.554 -1.934 3.167", "O 1.554 1.934 3.167"]}}, "path_r2SCAN": {"columns": ["strain_percent", "stress_GPa", "energy_meV_per_atom", "volume_change_percent", "strain_along_z_percent", "the_Ru–O_bond_that_stretches_most_ang"], "rows": ["0.0 | 0.0 | 0.0 | 0.0 | 0.0 | 1.934", "1.4 | 1.72 | 0.8 | 0.0 | 0.0 | 1.935", "3.5 | 4.31 | 4.9 | 0.0 | 0.0 | 1.936", "7.0 | 8.58 | 19.6 | 0.0 | 0.1 | 1.942", "10.5 | 12.8 | 44.0 | 0.0 | 0.1 | 1.953", "14.0 | 16.9 | 78.0 | 0.1 | 0.3 | 1.968", "17.5 | 20.8 | 121.4 | 0.1 | 0.5 | 1.987", "21.0 | 24.3 | 173.6 | 0.3 | 0.8 | 2.013", "24.5 | 27.2 | 233.8 | 0.7 | 1.3 | 2.047", "28.0 | 29.5 | 301.2 | 1.2 | 2.2 | 2.09", "28.9 | 29.8 | 320.4 | 1.5 | 2.7 | 2.102", "29.3 | 27.1 | 356.2 | 0.7 | 7.8 | 2.096"]}, "tests_of_stability_r2SCAN": {"columns": ["strain_percent", "lowest_phonon", "stiffness_of_the_softest_long_wave_GPa"], "rows": ["17.5 | 1.72 THz at q = (0.5, 0.5, 0) | 33.7", "24.5 | 1.52 THz at q = (0.5, 0.5, 0.5) | 35.5", "28.0 | 6.29i THz at q = (0.5, 0.5, 0.5) | 24.9"]}, "path_PBEsol_strain_percent_and_stress_GPa": "0.0 0.0; 1.4 1.62; 3.5 4.05; 7.0 8.08; 10.5 12.1; 14.0 16.0; 17.5 19.8; 21.0 23.3; 24.5 26.4; 28.0 28.9; 28.4 26.6", "path_RPBE_strain_percent_and_stress_GPa": "0.0 0.0; 1.4 1.55; 3.5 3.87; 7.0 7.7; 10.5 11.4; 14.0 15.0; 17.5 18.3; 21.0 21.1; 24.5 23.4; 25.2 23.7; 25.8 22.3", "at_the_highest_stress_r2SCAN": {"space_group": "C2/m (12)", "stresses_xx_yy_zz_yz_xz_xy_GPa_tension_positive": [0.02, 0.01, 0.02, 0.0, 29.8, 0.0], "bonds_in_the_cell_with_their_lengths_unstrained_and_here_ang": ["2 Ru–O: 1.93 to 2.10", "2 Ru–O: 1.98 to 2.11", "2 Ru–O: 1.93 to 1.94", "4 Ru–O: 1.98 to 1.98", "2 Ru–O: 1.98 to 1.86"], "structure": {"cell_ang": [[0.915, 3.229, 3.253], [0.915, -3.229, 3.253], [3.012, 0.0, 0.0]], "atoms_ang": ["Ru 0.000 0.000 0.000", "Ru 2.421 0.000 3.253", "O 0.754 0.000 1.962", "O 1.075 0.000 4.543", "O 2.421 -1.942 3.253", "O 2.421 1.942 3.253"]}}, "notes_on_the_results": {"doubts": ["At the highest stress, r²SCAN has a state with moments of up to 1.12 μB that is 11.6 meV an atom lower. On the same structure its stress is about 25.5 GPa, against 29.8 without spin.", "That order isn't included."]}, "run_times": ["r²SCAN relaxation of the crystal, in VASP (6 atoms): 337 s on 32 vCPUs (AMD EPYC).", "r²SCAN relaxations along the path, in VASP, 2 runs (6 atoms): 1,215 to 1,590 s each on 32 vCPUs (AMD EPYC).", "r²SCAN single point at the peak, and a trial of moments, in VASP (6 atoms): 2,008 s on 32 vCPUs (AMD EPYC).", "r²SCAN phonons and stiffness of the unstrained crystal, in VASP (24 atoms): 2,859 s on 32 vCPUs (AMD EPYC).", "r²SCAN phonons and stiffness of the strained crystal, in VASP, 3 runs (24 atoms): 6,780 to 8,667 s each on 32 vCPUs (AMD EPYC, Intel Xeon).", "PBEsol relaxation of the crystal, in VASP (6 atoms): 79 s on 32 vCPUs (AMD EPYC).", "PBEsol relaxations along the path, in VASP, 2 runs (6 atoms): 1,278 to 1,318 s each on 32 vCPUs (Intel Xeon).", "RPBE relaxation of the crystal, in VASP (6 atoms): 84 s on 32 vCPUs (AMD EPYC).", "RPBE relaxations along the path, in VASP, 3 runs (6 atoms): 360 to 1,618 s each on 32 vCPUs (AMD EPYC)."]}